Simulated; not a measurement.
{"formula": "Ba3InRhO6", "space_group": "R-3c", "property": "orbital make-up of the electronic states", "method": {"name": "r²SCAN, with Löwdin's projections of the states", "program": "our DFT code", "known_error": "In our tests on 61 crystals, our DFT code and VASP agreed within 0.05 eV on a centre and 1 point on a share nine times in ten, but another choice of orbitals often changes a share by 10 to 60% of itself, and typically moves a centre by 0.1 eV, or by 0.3 for an early metal's d and 0.7 for a metal's p."}, "notes": ["Our DFT code projects the states on free atoms' orbitals, made orthogonal by Löwdin's method, and our own script averages over energy, so counts and shares are approximate.", "A shell's centre is the mean energy of the middle 80% of its filled states, over all its element's atoms, and its marks are the means around their 10% and 90% points. Its count includes its share of the bonds, so a formally empty shell has one too.", "What a shell has below the lowest energy that is counted, as in the 2s bands of N, O and F, is left out, so its count can be short.", "Energies are from the valence-band top, and states are counted down to −12 eV, or −17 for Ba 5p and In 5s. A shell may have gaps between its marks, so its centre is a mean and needn't be a level. Weight in a distant band can pull a mark far out, and the centre too.", "The shares of the highest filled and the lowest empty state are means over any states that are degenerate with them. Those within 0.3 eV can differ, since a flatter band nearby can outweigh that state.", "The rest of the states lies in shells that aren't named, such as most elements' outer s, or in no orbital, as between the atoms. At the lowest empty state it is so large that the named shells are a poor description. Most metals' empty p shells aren't projected on, so their neighbours' counts and shares take in part of that weight.", "The empty d shell of Ba is projected on for the shares, and not for the counts.", "The d shell of Ba is wide enough to take in part of the neighbours' states, so its weight in the filled states can be too high.", "These states are calculated without spin–orbit coupling, which would split Ba 5p and In 5p.", "The remaining notes are on the crystal's structure and ground state.", "The gap of an oxide of Zn, Cd, In or tetravalent Sn in r²SCAN is often half the real one."], "values": {"filled_shells": {"Ba 5p": {"electrons_per_atom": 5.8, "centre_eV": -11.83, "lower_mark_eV": -12.3, "upper_mark_eV": -10.6}, "In 5s": {"electrons_per_atom": 0.6, "centre_eV": -5.52, "lower_mark_eV": -6.2, "upper_mark_eV": -1.5}, "In 5p": {"electrons_per_atom": 0.8, "centre_eV": -3.64, "lower_mark_eV": -4.8, "upper_mark_eV": -0.8}, "Rh 4d": {"electrons_per_atom": 7.3, "centre_eV": -2.16, "lower_mark_eV": -4.8, "upper_mark_eV": -0.1}, "O 2p": {"electrons_per_atom": 5.1, "centre_eV": -2.9, "lower_mark_eV": -4.8, "upper_mark_eV": -1.4}}, "shares_within_0.3_eV_of_the_valence_band_top_percent": {"Rh 4d": 60, "O 2p": 34, "Ba 5d": 2, "In 5p": 1, "the rest": 2}, "shares_within_0.3_eV_of_the_conduction_band_bottom_percent": {"O 2p": 20, "In 5s": 15, "Ba 5d": 14, "Rh 4d": 12, "In 5p": 1, "the rest": 39}, "shares_of_the_highest_filled_state_percent": {"Rh 4d": 57, "O 2p": 40, "Ba 5d": 1, "the rest": 2}, "shares_of_the_lowest_empty_state_percent": {"In 5s": 18, "O 2p": 15, "Ba 5d": 13, "Rh 4d": 1, "the rest": 53}}, "structure": {"cell": {"a": 10.16, "c": 11.635}, "sites": [["Ba", "18e", 0.3678, 0, 0.25], ["In", "6a", 0, 0, 0.25], ["Rh", "6b", 0, 0, 0], ["O", "36f", 0.018, 0.1647, 0.3843]], "relaxed_in": "r²SCAN", "starting_structure": "a guess, made by putting other elements into another crystal's structure, and relaxing or resizing it with learned potentials"}, "ground_state": {"method": "r²SCAN", "program": "our DFT code", "energy_above_hull_meV_per_atom": 0, "magnetic_order": "none"}, "notes_on_the_results": {"notes": ["The highest energy at which Ba 5p holds most of the states is −11.33 eV, and the next band begins 4.85 eV above that."]}, "run_times": {"this_property": ["Our DFT code, r²SCAN single point with density of states, 2 runs (22 atoms, 4×4×4 k-mesh, 8×8×8 k-mesh for the density of states): 26 to 27 s each on 16 vCPUs (AMD EPYC).", "Of these, the runs added for the analysis of the shells (methods run: r²SCAN) used 6.9 vCPU-minutes.", "Of these, the runs added for the analysis of the band edges (methods run: r²SCAN) used 7.2 vCPU-minutes.", "A calculation may also rest on runs that weren't added for it."]}}